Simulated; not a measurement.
{"reaction": "Pt(acac)2 + SiH3N(CH3)2 → Pt(N(CH3)2)(acac) + SiH3OC(CH3)(CHC(CH3)(O))", "what": "Exchange of ligands in the gas: acac on Pt changes places with N(CH3)2 on the Si of SiH3N(CH3)2.", "abbreviations": {"acac": "acetylacetonate, C5H7O2"}, "about": "One reaction of two uncharged molecules in the gas. The first is a precursor for atomic layer or chemical vapour deposition, a fragment of one or the product of its earlier exchanges, and the other a co-reactant, etchant, by-product or radical that it may meet. Such reactions run where doses overlap, and are only analogues of those on a surface. The reaction was listed by rule, so the same pair may react faster in another way, and its molecules may never have been made. Each is taken as a monomer, though some, such as BH3 and many of Al's, dimerise. Formulas show which atoms are joined, and no multiple bonds.", "method": {"program": "PySCF 2.15.1, in Gaussian basis sets with density fitting. Elements beyond Kr have scalar-relativistic core potentials, and lighter ones no relativity.", "search": "The learned potential OrbMol-v2 searched each molecule's shapes, conformers and spins. It sought the path from random guesses with the bonds half made, and by drawing the free molecules together, and followed each saddle down on both sides. Isomers of one complex are taken to interconvert freely.", "structures": "The lowest few forms of each molecule and the lowest path's saddles were relaxed in ωB97X-D3(BJ), in def2-TZVP with def2-SVP on C and H. So were that path's intermediates, and the reactants' complex and the deepest one where the potential binds them by over 34 kJ/mol, in one whole spin. That functional also gave the harmonic vibrations (by finite differences), the dipoles, the Mayer bond orders and the Hirshfeld charges, whose free atoms are spherical, spin-restricted Hartree–Fock ones.", "energies": "Single points on those structures in def2-TZVPD, with no counterpoise correction. ωB97M-V is the main method, and each molecule has the spin that is lowest in it. Open shells are unrestricted, and so is a singlet saddle, pair's complex or molecule with a partly filled d shell, where ωB97X-D3(BJ) finds that lower. Those states were tested for stability only in that functional, from which the others start. The d⁰ molecules of Cr, Ru and Os were tested too, unless a doubt says otherwise, but are taken as open shells only where all four functionals prefer that by 8 kJ/mol or more, since exact exchange favours it. Other singlet molecules are restricted and untested. r²SCAN has no exact exchange, and usually puts barriers too low. Spin–orbit coupling is left out, but for the levels of free O, OH and halogen atoms, which are from separate first-order PBE0 runs in our DFT code.", "thermal_terms": "Ideal gases at 1 bar, of rigid rotors with unscaled harmonic vibrations, each in one conformer. The entropy of modes under about 100 cm⁻¹ is damped by Grimme's formula. All the methods share these terms.", "rates": "Transition-state theory from the free reactants over each saddle, with Eckart's tunnelling. That is in series with their meeting, as hard spheres 5 Å across, and with the products' parting, by detailed balance with such a meeting (or for a single product, with its falling apart at kT/h). They're forward rates, in the limit of high pressure, with any complex in a steady state. An error of 10 kJ/mol changes one eightfold at 300 °C. The shared entropies' error can be tenfold too, and isn't in the spread."}, "known_errors": ["Against measurements on small molecules, ωB97M-V missed three of our five marks. Its reaction enthalpies are off by 7 kJ/mol on average (8%) in 27 cases with no transition metal, which passed, and by 20 (24%) in 14 with one, which missed. Its 16 rates of abstraction are off threefold on average, which passed. Its 12 other rates are off twentyfold, and their changes between like cases by 106%, which missed. The worst are its only two of transition metals: Ti(NMe2)4 with NH3 is ten million times too slow, for no known reason, and Fe(CO)4 with H2, which changes spin, 20,000 times too fast. Its 20 activation energies are off by 7 kJ/mol (42%), which missed. In that order CCSD(T), which lacks that Ti case, is off by 6%, 16%, elevenfold, eightfold and 21%. Four more cases have no calculated rate. Nearly all the rates are of silanes and germanes, and none is of Mo, W, Ru, Rh or Ir, nor of an exchange between centres, a silylation, an addition to an oxo or a transfer of O.", "In 47 random cases with a rate, most of them small, a separate search from other random starts gave one over ten times higher in 1 (2%), by 300,000 times, and over ten times lower in 2.", "DFT refines only the potential's lowest saddle for a stage, unless that fails. "], "molecules": {"Pt(acac)2": {"spin": "singlet", "reacting_bonds": ["Pt–O 1.99 Å, order 0.60; summed over that group's 2 donor atoms, 1.21"], "charges_e": ["Pt +0.34"], "dipole_D": 0.0, "symmetry_number": 4}, "SiH3N(CH3)2": {"spin": "singlet", "reacting_bonds": ["Si–N 1.72 Å, order 1.11"], "charges_e": ["Si +0.34"], "dipole_D": 1.06, "symmetry_number": 1}, "Pt(N(CH3)2)(acac)": {"spin": "singlet", "other_spins_over_it_kJ_mol": {"triplet": {"ωB97M-V": 39.6, "PBE0-D3(BJ)": 36.1, "r²SCAN-D4": 36.3}}, "reacting_bonds": ["Pt–N 1.86 Å, order 1.43"], "charges_e": ["Pt +0.23"], "dipole_D": 0.74, "symmetry_number": 2}, "SiH3OC(CH3)(CHC(CH3)(O))": {"spin": "singlet", "reacting_bonds": ["Si–O 1.70 Å, order 0.90; summed over that group's 2 donor atoms, 1.13"], "charges_e": ["Si +0.35"], "dipole_D": 3.84, "symmetry_number": 1}}, "reaction_enthalpy_at_298_K_kJ_mol": {"ωB97M-V": 149.8, "PBE0-D3(BJ)": 145.1, "r²SCAN-D4": 138.0, "range": "11.8 kJ/mol, 8% of their mean size", "signs": "agree"}, "of_which_zero_point_kJ_mol": -1.3, "reaction_entropy_at_298_K_J_mol_K": 26.7, "ωB97M-V_reaction_free_energy_at_1_bar_kJ_mol": {"100 °C": 139.9, "200 °C": 137.5, "300 °C": 135.0, "400 °C": 132.5}, "paths": [{"whole_spin": "singlet", "tries": 200, "path": "The lowest found. A lower one may exist.", "stages": [{"saddle_between": "the reactants' complex and an intermediate with both the old and the new bonds, by descents on the potential, whose saddle is like this one", "imaginary_mode_cm-1": "262i", "enthalpy_over_the_free_reactants_at_298_K_kJ_mol": {"ωB97M-V": 29.9, "PBE0-D3(BJ)": 36.8, "r²SCAN-D4": 34.3, "range": "6.9 kJ/mol, 20% of their mean size", "signs": "agree"}, "of_which_zero_point_kJ_mol": 7.7, "entropy_at_298_K_J_mol_K": -204.5, "parting": ["Pt–O 2.02 Å, order 0.51", "Si–N 1.93 Å, order 0.74"], "forming": ["Pt–N 2.05 Å, order 0.63", "Si–O 1.87 Å, order 0.60"], "charge_on_the_first_reactants_atoms_e": 0.11, "structure_Å": "Pt 0.00 0.00 0.00; C 3.26 1.30 2.87; H 4.31 1.28 2.54; H 2.81 2.27 2.62; H 3.21 1.19 3.97; C 2.43 0.21 2.24; O 1.19 0.24 2.55; C 3.03 -0.74 1.42; H 4.12 -0.77 1.42; C 2.38 -1.67 0.57; C 3.16 -2.85 0.05; H 3.03 -2.93 -1.04; H 4.23 -2.80 0.31; H 2.73 -3.77 0.49; O 1.18 -1.63 0.18; C -2.13 3.46 -1.30; H -3.12 3.00 -1.38; H -1.98 4.16 -2.14; H -2.09 4.01 -0.35; C -1.08 2.36 -1.29; O -1.21 1.55 -0.31; C -0.10 2.33 -2.29; H -0.14 3.11 -3.05; C 0.92 1.37 -2.41; C 1.90 1.47 -3.56; H 1.83 0.55 -4.16; H 2.92 1.52 -3.16; H 1.70 2.34 -4.20; O 1.12 0.39 -1.63; C -1.99 -1.58 1.32; H -2.69 -1.22 0.55; H -1.43 -2.44 0.92; H -2.56 -1.91 2.20; N -1.05 -0.51 1.69; C -1.82 0.62 2.25; H -2.32 0.30 3.18; H -1.14 1.46 2.47; H -2.58 0.96 1.54; Si 0.09 -1.17 3.10; H 0.86 -0.99 4.39; H 0.61 -2.41 2.50; H -1.19 -1.57 3.82"}, {"saddle_between": "an intermediate with both the old and the new bonds and the products' complex, by descents in DFT", "imaginary_mode_cm-1": "52i", "enthalpy_over_the_free_reactants_at_298_K_kJ_mol": {"ωB97M-V": 138.0, "PBE0-D3(BJ)": 135.0, "r²SCAN-D4": 133.5, "range": "4.5 kJ/mol, 3% of their mean size", "signs": "agree"}, "of_which_zero_point_kJ_mol": -1.7, "entropy_at_298_K_J_mol_K": -166.2, "parting": ["Pt–O 3.05 Å, order 0.03; summed over that group's 2 donor atoms, 0.06", "Si–N 2.99 Å, order 0.06"], "forming": ["Pt–N 1.89 Å, order 1.11", "Si–O 1.80 Å, order 0.74; summed over that group's 2 donor atoms, 1.30"], "charge_on_the_first_reactants_atoms_e": 0.14, "structure_Å": "Pt 0.00 0.00 0.00; C -0.51 1.25 -4.05; H -0.42 0.75 -5.02; H -0.88 2.28 -4.17; H 0.48 1.30 -3.57; C -1.41 0.50 -3.11; O -1.88 1.14 -2.12; C -1.64 -0.89 -3.28; H -1.21 -1.40 -4.14; C -2.18 -1.62 -2.24; C -2.14 -3.12 -2.21; H -3.15 -3.51 -2.01; H -1.50 -3.43 -1.37; H -1.75 -3.54 -3.14; O -2.69 -1.08 -1.18; C 1.97 -2.41 -1.01; H 1.55 -3.00 -0.19; H 3.04 -2.64 -1.06; H 1.49 -2.66 -1.97; C 1.79 -0.94 -0.75; O 1.34 -0.17 -1.67; C 1.97 -0.27 0.53; H 2.39 0.75 0.47; C 2.19 -0.97 1.83; C 2.27 -0.07 3.04; H 1.37 0.58 3.08; H 2.35 -0.67 3.96; H 3.14 0.60 2.95; O 2.29 -2.18 1.93; C -1.52 1.45 2.03; H -1.02 1.33 3.01; H -2.58 1.68 2.21; H -1.07 2.30 1.50; N -1.42 0.24 1.23; C -1.98 -0.91 1.92; H -1.42 -1.13 2.85; H -1.97 -1.79 1.28; H -3.03 -0.70 2.20; Si -3.38 0.57 -1.00; H -4.31 0.69 -2.16; H -4.24 0.01 0.10; H -3.12 1.91 -0.40"}], "lowest_complexes_found": [{"what": "an intermediate with both the old and the new bonds", "enthalpy_over_the_free_reactants_at_298_K_kJ_mol": {"ωB97M-V": -25.9, "PW6B95-D3(BJ)": -22.5, "PBE0-D3(BJ)": -19.0, "r²SCAN-D4": -17.0, "range": "8.9 kJ/mol, 42% of their mean size", "signs": "agree"}, "entropy_at_298_K_J_mol_K": -203.1, "parting": ["Pt–O 2.03 Å, order 0.47", "Si–N 1.93 Å, order 0.68"], "forming": ["Pt–N 2.04 Å, order 0.69", "Si–O 1.91 Å, order 0.57; summed over that group's 2 donor atoms, 0.77"], "charge_on_the_first_reactants_atoms_e": 0.18}]}], "rates": {"°C": [100, 200, 300, 400], "log10_rate_constant_cm3_per_molecule_and_s": {"ωB97M-V": [-34.6, -30.4, -27.7, -25.8], "PBE0-D3(BJ)": [-34.1, -30.1, -27.5, -25.6], "r²SCAN-D4": [-33.9, -29.9, -27.3, -25.5], "range": [0.7, 0.5, 0.4, 0.3]}, "ωB97M-V_log10_chance_per_collision": [-25.0, -20.9, -18.3, -16.4], "ωB97M-V_limited_at_300_°C_by": "a saddle", "ωB97M-V_tunnelling_factor_at_the_highest_saddle": [1.0, 1.0, 1.0, 1.0]}, "doubts": ["Some of these results are doubtful; see the notes after them."], "notes_on_the_results": {"doubts": ["Pt(N(CH3)2)(acac) didn't converge in PW6B95-D3(BJ).", "In ωB97X-D3(BJ) Pt(N(CH3)2)(acac) has a singlet form at least 48 kJ/mol lower, in which one C–H bond has parted, so it may not last.", "The singlet saddle didn't converge in PW6B95-D3(BJ).", "DFT didn't confirm the potential's lowest saddle for a stage of the singlet path, so the one given is from its next, which was up to 39 kJ/mol higher."]}, "run_times": ["search over shapes, conformers and spins, with the learned potential OrbMol-v2 (29 atoms): 145 s on 16 vCPUs (AMD EPYC).", "ωB97X-D3(BJ) relaxations and vibrations, and single points in four functionals, in PySCF, 2 runs (24 to 29 atoms): 3,255 to 9,459 s each on 16 vCPUs (AMD EPYC).", "search over shapes, conformers and spins, with the learned potential OrbMol-v2, 3 runs (13 to 24 atoms): 20 to 131 s each on 4 vCPUs (AMD EPYC, Intel Xeon).", "ωB97X-D3(BJ) relaxations and vibrations, and single points in four functionals, in PySCF (13 atoms): 245 s on 4 vCPUs (AMD EPYC).", "ωB97X-D3(BJ) relaxations and vibrations, and single points in four functionals, in PySCF (18 atoms): 952 s on 8 vCPUs (AMD EPYC).", "search for a reaction's path, with the learned potential OrbMol-v2, 2 runs (42 atoms): 1,899 to 4,550 s each on 16 vCPUs (AMD EPYC, Intel Xeon).", "ωB97X-D3(BJ) saddle search and vibrations, and single points in four functionals, in PySCF (42 atoms): 23,037 s on 32 vCPUs (AMD EPYC).", "a saddle search in PySCF, with no result as it passed its time limit: 60,004 s on 32 vCPUs (AMD EPYC).", "ωB97X-D3(BJ) saddle search and vibrations, and single points in four functionals, in PySCF (42 atoms): 46,213 s on 60 vCPUs (Intel Xeon).", "ωB97X-D3(BJ) descents from a saddle, in PySCF (42 atoms): 16,735 s on 32 vCPUs (Intel Xeon).", "ωB97X-D3(BJ) relaxation of a complex, its vibrations, and single points in four functionals, in PySCF (42 atoms): 11,128 s on 32 vCPUs (AMD EPYC)."]}